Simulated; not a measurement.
{"formula": "Fr2NaPbF6", "space_group": "Fm-3m", "property": "a calculation that gave no result", "of": {"calculation": "magnetocrystalline anisotropy", "settings": {"functional": "r2SCAN", "self-consistent": false}}, "method": {"name": "magnetocrystalline anisotropy, for the crystal as relaxed in r²SCAN", "program": "dft"}, "notes": ["The remaining notes are on the crystal's structure and ground state.", "Nearly all the compounds of Fr from which the hull is built are copies of like elements' compounds, so a missing competing phase is likelier than usual.", "r²SCAN can choose the wrong magnetic order, or give one to a crystal that really has none."], "caution": "The crystal's structure or ground state is in some doubt; see the notes after the results.", "structure": {"cell": {"a": 9.213}, "sites": [["Fr", "8c", 0.25, 0.25, 0.25], ["Na", "4a", 0, 0, 0], ["Pb", "4b", 0.5, 0.5, 0.5], ["F", "24e", 0.2551, 0, 0]], "relaxed_in": "r²SCAN", "starting_structure": "a guess, made by putting other elements into another crystal's structure, with its cell estimated from like compounds, by learned potentials and a fit to DFT's volumes"}, "ground_state": {"method": "r²SCAN", "program": "dft", "energy_above_hull_meV_per_atom": 27, "magnetic_order": "antiferromagnetic"}, "notes_on_the_results": {"notes": ["The anisotropy is not settled, since the spins' response to spin–orbit coupling could not be solved in second variation. Self-consistent runs, which don't need that response, weren't made.", "The remaining notes are on the crystal's structure and ground state.", "In r²SCAN, a gap as narrow as this crystal's is often half the real one, or less.", "By the formula's charges, its Pb has a partly filled s shell, so in the real crystal those ions may split into two valences, and have no moments. In our tests the lowest forms of BaBiO₃, SrBiO₃ and BiO₂ had two Bi sites and no moments."]}, "run_times": {"this_calculation": ["r²SCAN single point with force-theorem magnetic anisotropy, stopped by an error (20 atoms, 32 k-points, spin-polarised): 47 s on 16 vCPUs (Intel Xeon).", "r²SCAN single point (20 atoms, 32 k-points, spin-polarised): 41 s on 4 vCPUs (Intel Xeon).", "pymatgen, Ewald sums of magnetic dipoles: 1 s on 4 vCPUs (AMD EPYC).", "Together these used 15 vCPU-minutes."]}}